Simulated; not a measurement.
{"formula": "Y3MnGaS7", "space_group": "P6_3", "property": "surface energy and band edges", "of": {"face": "(1 0 -1 1)", "terminations": ["half a plane of S, with S at 0.17 Å and S at 0.87 Å beneath it as cut", "half a plane of S, with Y at 0.39 Å beneath it as cut"]}, "method": {"name": "r²SCAN on a slab", "program": "dft"}, "notes": ["The cut leaves half of one plane on each side, and a face that ends in a whole plane can have very different values.", "The slab's two sides differ, so its energy and stress are their means, and any pair of numbers is in the order of the terminations.", "The slab is bare and stoichiometric. A learned potential (PET-OMat) chose its cut.", "The remaining notes are on the crystal's structure and ground state.", "r²SCAN can choose the wrong magnetic order, or give one to a crystal that really has none."], "caution": "Some of these results are doubtful; see the notes after them.", "values": {"mean_surface_energy_J_per_m2": null, "ionisation_energy_eV": null, "electron_affinity_eV": null}, "structure": {"cell": {"a": 9.693, "c": 6.147}, "sites": [["Y", "6c", 0.1516, 0.3794, 0], ["Mn", "2a", 0, 0, 0.3211], ["Ga", "2b", "1/3", "2/3", 0.4251], ["S", "2b", "1/3", "2/3", 0.7907], ["S", "6c", 0.0912, 0.5724, 0.2658], ["S", "6c", 0.1044, 0.2425, 0.587]], "relaxed_in": "r²SCAN", "starting_structure": "a guess, made by putting other elements into another crystal's structure, and relaxing or resizing it with learned potentials", "slab": {"atoms": 120, "thickness_A": 24.8, "surface_cell": {"a": 9.69, "b": 11.48, "gamma": 65.0}}}, "ground_state": {"method": "r²SCAN", "program": "dft", "energy_above_hull_meV_per_atom": 12, "magnetic_order": "antiferromagnetic"}, "notes_on_the_results": {"notes": ["As cut, the slab has an electric field inside, from a polar cut or from charge that passes between its sides, and it wasn't relaxed. Another termination of this face needn't have one. Such a field tilts a slab's levels, and makes its energy depend on its thickness. So its figures are unreliable, and none is given as a value.", "The cut breaks 9.9 Y–S (2.76 to 2.99 Å), 3.0 Mn–S (2.62 Å) and 1.0 Ga–S (2.25 Å) bonds per nm², besides 2.0 Y–Mn (3.39 Å) and 1.0 Mn–Mn (3.07 Å) contacts, for the two new faces together.", "The remaining notes are on the crystal's structure and ground state.", "Without a U, the gap in r²SCAN of a compound with moments on an open d shell can be several times too narrow."], "on_the_method": {"known_error": "None applies, since it gives no value."}}, "run_times": {"this_property": ["The learned potential PET-OMat, first guess at the structure, which DFT may not use (24 atoms): 10 s on 4 vCPUs (AMD EPYC).", "The learned potential PET-OMat, screening and relaxations of candidate slabs, 6 runs: from 57 s (at most 96 atoms, 1 face) to 8.2 min (at most 96 atoms, 12 faces) on 16 vCPUs (AMD EPYC), summing to 20 min.", "r²SCAN single point, 21 runs (spin-polarised): from 18 s (24 atoms, 36 k-points) to 15 min (120 atoms, 6 k-points, cell with vacuum) on 16 vCPUs (Intel Xeon), summing to 66 min.", "r²SCAN single point, 2 runs (120 atoms, 30 k-points, spin-polarised, cell with vacuum): 14 to 15 min each on 32 vCPUs (Intel Xeon).", "r²SCAN relaxation in a fixed cell, 6 runs (spin-polarised, cell with vacuum): from 69 s (48 atoms, 6 k-points, 5 steps) to 8.4 min (120 atoms, 8 k-points, 6 steps) on 16 vCPUs (Intel Xeon), summing to 24 min.", "r²SCAN single point with band energies, 4 runs (spin-polarised): from 21 s (24 atoms, 36 k-points, bands at 1 k-point) to 24 min (120 atoms, 10 k-points, bands at 17 k-points, cell with vacuum) on 16 vCPUs (Intel Xeon), summing to 41 min.", "HSE06 single point with band energies (24 atoms, 36 k-points, bands at 3 k-points, spin-polarised): 5.2 min on 16 vCPUs (Intel Xeon).", "HSE06 single point, 2 runs (spin-polarised, cell with vacuum): 3.6 min (48 atoms, 4 k-points) and 4.9 min (72 atoms, 2 k-points) on 16 vCPUs (Intel Xeon).", "Together these used 60 vCPU-hours.", "These runs were for 7 cuts of its faces together."]}}